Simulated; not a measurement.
{"formula": "Hg3SbBr3", "space_group": "Pm", "property": "effective masses", "method": {"name": "r²SCAN+rVV10 without spin–orbit coupling or phonons, as the bare bands' conductivity masses, averaged over each edge's carriers at 300 K", "program": "The DFT code and BoltzTraP2 26.3.1", "known_error": "In our tests against HSE06 with spin–orbit coupling, r²SCAN's mean masses were 8% off for the electrons of 12 semiconductors and 13% off for the holes of nine, which were mostly too light."}, "notes": ["The layers lie in the ab plane.", "A carrier's mass is the harmonic mean over directions.", "The distance to the next band is the least at one k-point, among the states within 0.1 eV of the edge."], "caution": "The crystal's structure or ground state is in some doubt; see the notes after the results.", "values": {"electron_mass_mₑ": 0.14, "electron_masses_by_direction_mₑ": {"along b": 0.062, "at 17° from a": 0.36, "at 17° from the normal to the ab plane": 0.47}, "electron_mass_within_layers_mₑ": 0.11, "electron_density_of_states_mass_mₑ": 0.2, "effective_density_of_conduction_states_at_300_K_per_cm3": 2.3e+18, "conduction_bottom_at": "Γ", "distance_to_the_next_conduction_band_eV": 0.86, "hole_mass_mₑ": 0.19, "hole_masses_by_direction_mₑ": {"along b": 0.066, "along c": 1.3, "normal to the bc plane": 4.5}, "hole_mass_within_layers_mₑ": 0.13, "hole_density_of_states_mass_mₑ": 0.62, "effective_density_of_valence_states_at_300_K_per_cm3": 1.2e+19, "valence_top_at": "Γ", "distance_to_the_next_valence_band_eV": 0.54}, "structure": {"cell": {"a": 7.151, "b": 4.864, "c": 6.947, "beta": 76.88}, "sites": [["Hg", "1a", 0, 0, 0], ["Hg", "1a", 0.5576, 0, 0.8909], ["Hg", "1b", 0.2362, 0.5, 0.5366], ["Sb", "1a", 0.2871, 0, 0.6849], ["Br", "1a", 0.6642, 0, 0.2375], ["Br", "1b", 0.1882, 0.5, 0.1672], ["Br", "1b", 0.7938, 0.5, 0.7483]], "relaxed_in": "r²SCAN+rVV10", "starting_structure": "a guess, made by putting other elements into a structure that a learned potential had relaxed, and scaling its cell"}, "ground_state": {"method": "r²SCAN+rVV10", "program": "dft", "energy_above_hull_meV_per_atom": 78, "magnetic_order": "none"}, "notes_on_the_results": {"notes": ["The remaining notes are on the crystal's structure and ground state.", "The crystal's relaxation moved far from the starting structure.", "At its size, the gap in r²SCAN+rVV10 is typically 20 to 40% too narrow, by our tests, and can be under half the real one."]}, "run_times": {"this_property": ["r²SCAN+rVV10 single point with band energies, 6 runs (7 atoms, 120 k-points): from 5 s (bands at 167 k-points) to 27 s (bands at 320 k-points) on 16 vCPUs, summing to 94 s.", "BoltzTraP2, band interpolation and Boltzmann transport (7 atoms, 2 bands, 620 irreducible k-points): 22 s on 4 vCPUs (AMD EPYC).", "Together these used 27 vCPU-minutes."]}}